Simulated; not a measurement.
{"series": "Adsorption of the fluoromethanes on chlorinated rutile TiO₂(110), with 2.6 terminal Cl and 2.6 bridging Cl per nm²", "what_changes": "the number of F", "about": "These values are gathered from the members' own records, and the series may have further members that aren't given here. A pair of members is compared in the methods that have both. The methods disagree on it if two put it in opposite orders, each by more than any stated margin, and it's otherwise too close to tell if one is within that margin. Signs are counted likewise. A percentage is null where the mean size is within the margin. Agreement between methods doesn't show that they're right.", "quantities": [{"quantity": "adsorption energy, in eV", "methods_and_checks": ["Plane-wave PAW DFT, with one adsorbate in a periodic slab's cell. A learned potential proposed the poses, r²SCAN+rVV10 relaxed the best, and the other functionals took its lowest structure, which they relaxed again on metals and left as it was elsewhere, so another form may be lower in them. Each value is for the lowest structure found in which the adsorbate stays whole, counted from the clean slab and the free adsorbate, and is negative for binding. A member that reacted in every start, or in effect in its lowest structure, is missing. Reactions weren't searched for and no barrier was calculated, so a member with no remark on a lower product may be only metastable too. Members can also differ in their cell, as each one's coverage shows, and unlike surfaces in their slab's thickness and in how fully they're ended."], "members": [{"member": "CH4", "note": "0.9 per nm²; H partly bonded to the surface's Ti at 2.51 Å; its class is unchecked against measurements", "r²SCAN+rVV10": -0.32, "rev-vdW-DF2": -0.24, "RPBE-D3": -0.3, "HSE06-D3": -0.34, "ωB97M-V": -0.35}, {"member": "CHF3", "note": "0.9 per nm²; F bonded to the surface's Ti at 2.36 Å; its class is unchecked against measurements", "r²SCAN+rVV10": -0.68, "rev-vdW-DF2": -0.47, "RPBE-D3": -0.29, "HSE06-D3": -0.51, "ωB97M-V": -0.69}, {"member": "CF4", "note": "0.9 per nm²; F bonded to the surface's Ti at 2.51 Å; its class is unchecked against measurements", "r²SCAN+rVV10": -0.49, "rev-vdW-DF2": -0.32, "RPBE-D3": -0.15, "HSE06-D3": -0.33, "ωB97M-V": -0.49}], "agreement": {"margin": 0.05, "all methods": {"on_each_member's_sign": {"agree": 3, "disagree": 0}, "on_each_pair's_order": {"agree": 1, "disagree": 1, "too_close_to_tell": 1}}, "rev-vdW-DF2 against r²SCAN+rVV10": {"on_each_member's_sign": {"agree": 3, "disagree": 0}, "on_each_pair's_order": {"agree": 3, "disagree": 0}, "mean_difference": 0.153, "mean_absolute_difference_as_percent_of_the_mean_size": 30.9, "mean_absolute_difference_in_changes_between_members_as_percent_of_their_mean_size": 36.1}, "RPBE-D3 against r²SCAN+rVV10": {"on_each_member's_sign": {"agree": 3, "disagree": 0}, "on_each_pair's_order": {"agree": 1, "disagree": 1, "too_close_to_tell": 1}, "mean_difference": 0.25, "mean_absolute_difference_as_percent_of_the_mean_size": 50.3, "mean_absolute_difference_in_changes_between_members_as_percent_of_their_mean_size": 102.8}, "HSE06-D3 against r²SCAN+rVV10": {"on_each_member's_sign": {"agree": 3, "disagree": 0}, "on_each_pair's_order": {"agree": 2, "disagree": 0, "too_close_to_tell": 1}, "mean_difference": 0.103, "mean_absolute_difference_as_percent_of_the_mean_size": 23.5, "mean_absolute_difference_in_changes_between_members_as_percent_of_their_mean_size": 52.8}, "ωB97M-V against r²SCAN+rVV10": {"on_each_member's_sign": {"agree": 3, "disagree": 0}, "on_each_pair's_order": {"agree": 3, "disagree": 0}, "mean_difference": -0.0133, "mean_absolute_difference_as_percent_of_the_mean_size": 2.7, "mean_absolute_difference_in_changes_between_members_as_percent_of_their_mean_size": 8.3}}}]}